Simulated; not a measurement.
{"series": "Pairs of an interstitial C with a defect between the sites in silicon, at the charge +1", "what_changes": "the partner", "about": "These values are gathered from the members' own records, and the series may have further members that aren't given here. A pair of members is compared in the methods that have both. The methods disagree on it if two put it in opposite orders, each by more than any stated margin, and it's otherwise too close to tell if one is within that margin. Signs are counted likewise. A percentage is null where the mean size is within the margin. Agreement between methods doesn't show that they're right.", "quantities": [{"quantity": "the relaxation volume with the Fermi level tied to the conduction band's edge, in Å³", "methods_and_checks": ["Plane-wave PAW DFT, from supercells' stresses, with each method on its own lattice. Against measurements, and as a share of their mean size, HSE06 missed the volumes of 12 dopants in Si, Ge, GaAs and diamond by 20% on average, the pressure shifts of 16 levels in Si, Ge, GaAs and InP by 19%, and the traceless dipoles of 6 defects in Si and diamond by 26%, with every clear sign right. Most of those levels' shifts are largely the band's own. No other host was checked, and so no oxide or nitride."], "members": [{"member": "an interstitial H", "HSE06": 8.0, "DD-r²SCAN": 8.4, "r²SCAN": 8.4}, {"member": "an interstitial O", "HSE06": 13.8, "DD-r²SCAN": 13.8, "r²SCAN": 13.8}], "agreement": {"margin": 0.7, "all methods": {"on_each_member's_sign": {"agree": 2, "disagree": 0}, "on_each_pair's_order": {"agree": 1, "disagree": 0}}, "DD-r²SCAN against HSE06": {"on_each_member's_sign": {"agree": 2, "disagree": 0}, "on_each_pair's_order": {"agree": 1, "disagree": 0}, "mean_difference": 0.2, "mean_absolute_difference_as_percent_of_the_mean_size": 1.8, "mean_absolute_difference_in_changes_between_members_as_percent_of_their_mean_size": 6.9}, "r²SCAN against HSE06": {"on_each_member's_sign": {"agree": 2, "disagree": 0}, "on_each_pair's_order": {"agree": 1, "disagree": 0}, "mean_difference": 0.2, "mean_absolute_difference_as_percent_of_the_mean_size": 1.8, "mean_absolute_difference_in_changes_between_members_as_percent_of_their_mean_size": 6.9}}}]}